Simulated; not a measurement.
{"property": "nucleation of a metal on a surface: a small cluster, flat against heaped", "metal": "Rh", "atoms": 5, "substrate": "hydroxylated monoclinic HfO₂(-111), with 2.3 terminal OH and 2.3 bridging OH per nm²", "series": ["Rh clusters on hydroxylated monoclinic HfO₂(-111), with 2.3 terminal OH and 2.3 bridging OH per nm², by the number of atoms", "Clusters of 5 atoms on hydroxylated monoclinic HfO₂(-111), with 2.3 terminal OH and 2.3 bridging OH per nm², by the metal", "Clusters of 5 Rh atoms, by the substrate"], "slab": "The slab was cut from the bulk crystal, with 3 trilayers, of which the lowest is held. Water was split on it, at places that were sought with the learned potential PET-MAD and ranked in r²SCAN+rVV10. Its back has the same ending, which is held too. Its cell has 126 atoms. A terminal OH can lean over to bridge two Hf at almost no change of energy, so an adsorbate can move it. On the like face of ZrO₂ every OH is bridging.", "method": "Plane-wave PAW DFT, with a dipole correction, a 2×2 k-mesh and 0.03 eV of Gaussian smearing, from which the energies are extrapolated to none. r²SCAN+rVV10 (cutoff 570 eV) chose the structures. PBEsol (510 eV) and rev-vdW-DF2 (510 eV) relaxed those again wherever they give a value, with no wider search. All are on r²SCAN+rVV10's lattice. In the DFT code each final energy had a search for lower electronic states with collinear spins, which doesn't try every magnetic order. There is no spin–orbit, zero-point or thermal term, and no vibrations were calculated. The free atom is in each method's lowest state, which needn't be the real atom's.", "search": "The learned potentials PET-MAD-S v1.6.0 and PET-OMat-S v1.0.0 (with D3) and a third one relaxed 610 random, grown and altered starts, some of them as deep as the lone adatom, and any that split or came within 4.3 Å of its periodic image was dropped. r²SCAN+rVV10 at 450 eV on a 1×1 k-mesh shifted off Γ began to relax 38 of their low structures, and went on with 9, of which 3 had the full settings. A potential also chose some of the relaxations' steps, but every structure here ends on DFT's own forces (at most 0.06 eV/Å, or 0.08 in the other relaxed methods). The lone adatom was relaxed from a structure that another search had found.", "definitions": "A cluster is heaped if an atom sits on top of others, or stands over 1.2 Å above one and clearly further from the slab, so an upright one counts. Any other is called flat, and can be tilted, puckered or even three-dimensional. Either may be a saddle. One under which a bond of the slab has parted counts apart, as reacted. Reactions, alloying and defects weren't searched for. But for their difference, the energies are of the lower of flat and heaped, and a positive binding is a gain.", "known_errors": "This method missed our own marks against measurements. In r²SCAN+rVV10, dimers' binding on metals had a median error of 47% (0.09 eV; always guessing the measured median gives 34%), too strong in 6 of 14, with the right sign in 10 of 11 changes over 0.1 eV. Lone atoms' binding, nearly all on metals, had a median error of 26% (0.53 eV; always guessing the measured median gives 15%), too strong in 21 of 26, with the right sign in 48 of 62 changes over 0.1 eV. Whether the flat cluster of six is the lower gave the observed wetting in 50 of 59 pairs, and wrongly said 'wets' in 9 and 'does not wet' in 0, while guessing that metals alone are wetted gets 50. No nitride, silica or passivated face was among these. A search of twice the effort from another seed, on 25 random pairs of this sort, ended over 0.1 eV lower for 8 of 129 structures and as much higher for 1 (by at most 1.2 eV, or 11% of that one's binding against free atoms). It found 6 forms that the first hadn't, and missed 3. With a denser mesh (and a metal one layer thicker) or a wider sheet, the binding per atom of 12 clusters of four against free atoms moved by at most 0.09 eV (2%). Heaped less flat moved by at most 0.11 eV (10% of its mean size), but for one case whose new search missed the lowest heap, by 2.0 eV.", "doubts": ["Some of these results are doubtful; see the notes after them."], "energies_eV": {"heaped less flat, for the whole cluster (positive if flat is lower)": {"r²SCAN+rVV10": -0.53, "rev-vdW-DF2": -0.92}, "binding per atom, against lone adatoms": {"r²SCAN+rVV10": 0.76, "rev-vdW-DF2": 0.91}, "binding of the last atom, against a lone adatom": {"r²SCAN+rVV10": 1.22, "rev-vdW-DF2": 1.43}, "energy per atom over the bulk metal": {"r²SCAN+rVV10": 2.17, "rev-vdW-DF2": 2.15}, "binding per atom, against free atoms": {"r²SCAN+rVV10": 3.62, "rev-vdW-DF2": 3.96}, "binding against two clusters, of 3 and 2 atoms": {"r²SCAN+rVV10": 2.19, "rev-vdW-DF2": 3.03}}, "agreement_on_the_sign": {"heaped less flat, for the whole cluster (positive if flat is lower)": "all 2 methods agree", "binding per atom, against lone adatoms": "all 2 methods agree"}, "changes_of_form": ["In PBEsol the heaped cluster reacted with the surface."], "structures_in_r²SCAN+rVV10": {"surface_cell_ang": [[11.87, 0.0], [-4.94, 11.03]], "flat": {"shape": "planar", "raised_atoms": 0, "distances_between_neighbours_ang": [2.35, 2.39, 2.4, 2.4, 2.41, 2.47], "each_atom's_nearest_in_the_slab_ang": ["Hf 2.84, H 2.85, O 3.01, O 3.09", "O 2.22, O 2.36, H 2.43", "O 2.17", "O 2.25, O 2.39", "O 2.11, H 2.37"], "heights_over_the_clean_slab's_highest_atom_but_H_ang": [1.26, 0.64, 0.94, 0.6, 0.61], "largest_move_of_a_slab_atom_but_H_ang": 0.47, "bader_charge_e": 0.2, "atoms'_Hirshfeld_moments_muB": [0.7, 1.3, 1.2, 1.1, 0.5], "moment_of_the_cell_muB": 5.0, "highest_filled_and_lowest_empty_level_on_the_mesh_from_the_vacuum_eV": [-4.61, -3.74], "binding_within_the_cluster_lifted_off_and_frozen_eV": 11.79, "binding_of_that_frozen_cluster_to_the_slab_eV": 5.77, "distance_to_its_periodic_image_ang": 8.7, "atoms_from_its_middle_ang": ["Rh 0.70 -1.08 0.45", "Rh -1.32 0.19 -0.17", "Rh 1.94 0.89 0.13", "Rh -0.02 2.22 -0.21", "Rh -1.31 -2.22 -0.20"], "nearest_slab_atoms_ang": ["O -2.32 -4.01 -0.65", "O 3.77 0.09 -0.70", "O -0.36 -0.04 -2.17", "O -1.74 3.57 -0.70", "O -3.17 1.05 -1.36", "H -1.58 -4.56 -0.37", "O 0.46 3.64 -2.07", "H -2.72 1.91 -1.16", "Hf 0.94 1.51 -2.64", "H 4.59 0.07 -0.21", "Hf 0.69 -1.92 -2.27", "H 3.01 -2.09 -0.90", "O -0.14 -3.93 -2.25", "Hf -2.20 -3.41 -2.73", "H -2.47 3.84 -0.13", "Hf -2.15 -0.04 -3.11", "O 2.52 -2.75 -1.41", "O 2.03 -0.33 -2.74", "O 2.93 2.11 -2.65", "O -3.39 -1.57 -2.62"]}, "heaped": {"shape": "three-dimensional", "raised_atoms": 1, "distances_between_neighbours_ang": [2.37, 2.4, 2.46, 2.47, 2.48, 2.49, 2.52, 2.6], "each_atom's_nearest_in_the_slab_ang": ["O 2.12, O 2.17", "O 2.13", "O 2.13", "O 3.82", "O 2.14"], "heights_over_the_clean_slab's_highest_atom_but_H_ang": [0.3, 0.95, 1.14, 2.47, 0.66], "largest_move_of_a_slab_atom_but_H_ang": 0.47, "bader_charge_e": 0.12, "atoms'_Hirshfeld_moments_muB": [-0.2, 0.4, 0.0, -0.6, -0.6], "moment_of_the_cell_muB": -1.0, "highest_filled_and_lowest_empty_level_on_the_mesh_from_the_vacuum_eV": [-4.13, -3.52], "binding_within_the_cluster_lifted_off_and_frozen_eV": 12.82, "binding_of_that_frozen_cluster_to_the_slab_eV": 5.26, "distance_to_its_periodic_image_ang": 9.1, "atoms_from_its_middle_ang": ["Rh -0.99 1.19 -0.80", "Rh 1.32 1.20 -0.15", "Rh 1.23 -1.16 0.04", "Rh -0.39 0.15 1.36", "Rh -1.17 -1.38 -0.44"], "nearest_slab_atoms_ang": ["O -0.77 1.28 -2.91", "O 1.96 2.47 -1.73", "O 2.50 -2.50 -1.03", "O -1.70 -2.53 -2.17", "O -3.14 1.16 -1.09", "Hf -0.34 -0.80 -2.85", "H -3.55 1.74 -0.44", "H 3.37 -2.58 -0.62", "H 2.48 3.30 -1.38", "Hf 0.11 3.21 -2.74", "Hf -2.89 1.66 -3.12", "H -3.95 -0.56 -1.31", "O 1.66 -0.19 -3.00"]}}, "lone_adatom": {"binding_against_the_free_atom_eV": {"r²SCAN+rVV10": 2.85, "PBEsol": 3.44, "rev-vdW-DF2": 3.05}, "in_r²SCAN+rVV10": {"each_atom's_nearest_in_the_slab_ang": ["O 2.04, O 2.05"], "heights_over_the_clean_slab's_highest_atom_but_H_ang": [0.15], "largest_move_of_a_slab_atom_but_H_ang": 1.06, "bader_charge_e": 0.09, "atoms'_Hirshfeld_moments_muB": [0.9], "moment_of_the_cell_muB": 1.0, "highest_filled_and_lowest_empty_level_on_the_mesh_from_the_vacuum_eV": [-4.7, -3.42]}}, "free_atom's_unpaired_electrons": {"r²SCAN+rVV10": 3.0, "PBEsol": 3.0, "rev-vdW-DF2": 3.0, "HSE06+D3(BJ)": 3.0}, "bulk_metal_cohesive_energy_eV": {"r²SCAN+rVV10": 5.79, "PBEsol": 6.67, "rev-vdW-DF2": 6.11}, "clean_slab_in_r²SCAN+rVV10": {"band_edges_from_the_vacuum_on_a_2x2_mesh_through_Gamma_eV": [-7.01, -2.15]}, "other_runs": "Those of the lone adatom, the clean slab and the other references are in this pair's record of two atoms, and each smaller cluster's in its own.", "notes_on_the_results": {"doubts": ["Under the lone adatom, a slab atom over 4.5 Å away moved by 1.8 Å, so its energy may include a change of the surface itself.", "The lone adatom is only metastable. A separate search found one that stretches or opens a bond of the surface, and is more strongly bound by 0.12 eV in PBEsol (3% of its binding), 0.11 eV in rev-vdW-DF2 (3% of its binding) and 0.18 eV in r²SCAN+rVV10 (6% of its binding).", "With 2, 3 and 4 Rh a reacted structure lies lower in r²SCAN+rVV10, so the intact ones that the energies use are only metastable."]}, "run_times": ["relaxations with a learned potential, and not DFT, 5 runs (131 atoms): 2 to 38 s each on one shared H100.", "search for a cluster's structures on the learned potential PET-MAD-S v1.6.0 (131 atoms): 1,341 s on 8 vCPUs (AMD EPYC).", "search for a cluster's structures on the learned potential PET-OMat-S v1.0.0 (131 atoms): 808 s on 8 vCPUs (AMD EPYC).", "r²SCAN+rVV10 points of a first look at a cluster, in the DFT code, 13 runs (131 atoms): 301 to 826 s each on 8 vCPUs (AMD EPYC, Intel Xeon).", "r²SCAN+rVV10 points of a first look at a cluster (first steps chosen on PET-MAD-S v1.6.0, corrected to them), in the DFT code, 7 runs (131 atoms): 336 to 656 s each on 8 vCPUs (AMD EPYC).", "r²SCAN+rVV10 points of a first look at a cluster (first steps chosen on PET-OMat-S v1.0.0, corrected to them), in the DFT code, 8 runs (131 atoms): 387 to 813 s each on 8 vCPUs (AMD EPYC, Intel Xeon).", "r²SCAN+rVV10 points that relax a cluster, in the DFT code, 4 runs (131 atoms): 582 to 1,617 s each on 8 vCPUs (AMD EPYC, Intel Xeon).", "r²SCAN+rVV10 points that relax a cluster (first steps chosen on PET-OMat-S v1.0.0, corrected to them), in the DFT code, 3 runs (131 atoms): 750 to 1,061 s each on 8 vCPUs (AMD EPYC, Intel Xeon).", "r²SCAN+rVV10 points that relax a cluster (first steps chosen on PET-MAD-S v1.6.0, corrected to them), in the DFT code, 2 runs (131 atoms): 1,144 to 1,996 s each on 8 vCPUs (AMD EPYC, Intel Xeon).", "r²SCAN+rVV10 points that relax a cluster, with the search for lower states, in the DFT code, 2 runs (131 atoms): 1,729 to 7,302 s each on 16 vCPUs (AMD EPYC, Intel Xeon).", "r²SCAN+rVV10 points that relax a cluster, with the search for lower states (first steps chosen on PET-MAD-S v1.6.0, corrected to them), in the DFT code (131 atoms): 7,944 s on 16 vCPUs (Intel Xeon).", "r²SCAN+rVV10 points that relax a cluster, with the search for lower states (first steps chosen on PET-OMat-S v1.0.0, corrected to them), in the DFT code (131 atoms): 8,201 s on 16 vCPUs (AMD EPYC).", "search for a cluster's structures at the lone adatom's depth, on the learned potential PET-MAD-S v1.6.0 (131 atoms): 331 s on 16 vCPUs (AMD EPYC).", "search for a cluster's structures at the lone adatom's depth, on the learned potential PET-OMat-S v1.0.0 (131 atoms): 344 s on 16 vCPUs (AMD EPYC).", "r²SCAN+rVV10 points of a first look at a cluster (first steps chosen on PET-MAD-S v1.6.0, corrected to them), in the DFT code, 5 runs (131 atoms): 28 to 50 s each on one H100.", "r²SCAN+rVV10 points of a first look at a cluster (first steps chosen on PET-OMat-S v1.0.0, corrected to them), in the DFT code, 5 runs (131 atoms): 26 to 40 s each on one H100.", "PBEsol points that relax a cluster, with the search for lower states, in the DFT code (131 atoms): 1,768 s on 16 vCPUs (AMD EPYC).", "rev-vdW-DF2 points that relax a cluster, with the search for lower states, in the DFT code (131 atoms): 4,555 s on 16 vCPUs (Intel Xeon).", "r²SCAN+rVV10 single points of a cluster lifted off its slab, with the search for lower states, in the DFT code, 2 runs (5 atoms): 355 to 581 s each on 8 vCPUs (AMD EPYC).", "PBEsol points that relax a cluster, with the search for lower states (first steps chosen on PET-OMat-S v1.0.0, corrected to them), in the DFT code (131 atoms): 1,168 s on 16 vCPUs (Intel Xeon).", "rev-vdW-DF2 points that relax a cluster, with the search for lower states (first steps chosen on PET-OMat-S v1.0.0, corrected to them), in the DFT code (131 atoms): 1,354 s on 16 vCPUs (AMD EPYC)."]}